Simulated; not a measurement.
{"formula": "Fr2Rh3Se4", "space_group": "Fmmm", "property": "effective masses", "method": {"name": "r²SCAN+rVV10 without spin–orbit coupling or phonons, as the bare bands' conductivity masses, averaged over each edge's carriers at 300 K", "program": "The DFT code and BoltzTraP2 26.3.1"}, "notes": ["A carrier's mass is the harmonic mean over directions.", "The distance to the next band is the least at one k-point, among the states within 0.1 eV of the edge.", "Spin–orbit coupling on its heavy atoms can change the masses markedly.", "The moments are held in their order, which a real crystal may have lost at 300 K. Another order, even of nearly the same energy, can halve or double a heavy mass.", "Values are capped at 50 mₑ. A heavier mass is only rough, and the interpolation's noise can make it far too light.", "The remaining notes are on the crystal's structure and ground state.", "Nearly all the compounds of Fr from which the hull is built are copies of like elements' compounds, so a missing competing phase is likelier than usual.", "Without a U, the gap in r²SCAN+rVV10 of a compound with moments on an open d shell can be several times too narrow.", "The magnetic orders were compared without spin–orbit coupling, which is strong on Rh, and can change which is lowest.", "r²SCAN+rVV10 can choose the wrong magnetic order, or give one to a crystal that really has none."], "caution": "Some of these results are doubtful; see the notes after them.", "structure": {"cell": {"a": 6.267, "b": 10.763, "c": 15.084}, "sites": [["Fr", "8i", 0, 0, 0.3412], ["Rh", "4a", 0, 0, 0], ["Rh", "8e", 0.25, 0.25, 0], ["Se", "16m", 0, 0.1672, 0.1099]], "relaxed_in": "r²SCAN+rVV10", "starting_structure": "a guess, made by putting other elements into another crystal's structure, with its cell estimated from like compounds, by learned potentials and a fit to DFT's volumes"}, "values": {"electron_mass_mₑ": 4.0, "electron_masses_by_direction_mₑ": {"along a": 2.2, "along b": 3.4, "along c": "over 50"}, "electron_density_of_states_mass_mₑ": 6.2, "effective_density_of_conduction_states_at_300_K_per_cm3": 3.9e+20, "distance_to_the_next_conduction_band_of_its_spin_eV": 0.13, "hole_mass_mₑ": 4.1, "hole_masses_by_direction_mₑ": {"along b": 2.6, "along a": 2.9, "along c": "over 50"}, "hole_density_of_states_mass_mₑ": 4.1, "effective_density_of_valence_states_at_300_K_per_cm3": 2e+20, "distance_to_the_next_valence_band_of_its_spin_eV": 0.01}, "ground_state": {"method": "r²SCAN+rVV10", "program": "dft", "energy_above_hull_meV_per_atom": 0, "magnetic_order": "antiferromagnetic", "kind_of_order_is_decided_in_this_method": false}, "notes_on_the_results": {"notes": ["Electrons: 2.22 mₑ along a, 3.40 along b and 2800 along c, with a harmonic mean of 4.02. Their density-of-states mass, with all bands and valleys, is 6.20 mₑ. At the edge's own wavevector, the next band of its spin lies 0.14 eV higher. Among the states within 0.1 eV of the edge, that vertical distance falls to about 0.13 eV.", "Holes: 2.57 mₑ along b, 2.88 along a and 1300 along c, with a harmonic mean of 4.07. Their density-of-states mass, with all bands and valleys, is 4.05 mₑ. At the edge's own wavevector, the next band of its spin lies 0.04 eV lower. Among the states within 0.1 eV of the edge, that vertical distance falls to about 0.01 eV.", "The gap of these bands, 0.57 eV, is well under HSE06's, 1.55, but HSE06 can overstate the gaps of such compounds, so either may be the nearer.", "The real crystal may be a metal, without these band edges.", "The magnetic cell is twice as large as the crystal's primitive cell. That folds the bands, so the next band can be the same one, brought from another wavevector.", "The remaining notes are on the crystal's structure and ground state.", "The magnetic order is undecided, since the lowest states are too close to rank with confidence."], "on_the_method": {"known_error": "We have no test on magnets or on bands as narrow as its electrons' and holes', whose masses depend strongly on the functional, and whose real carriers often hop as small polarons."}}, "run_times": {"this_property": ["r²SCAN+rVV10 single point with band energies, 4 runs (18 atoms, 96 k-points, spin-polarised): from 52 s (bands at 32 k-points) to 4.9 min (bands at 320 k-points) on 16 vCPUs, summing to 15 min.", "BoltzTraP2, band interpolation and Boltzmann transport (18 atoms, 12 bands, 208 irreducible k-points): 6 s on 4 vCPUs (AMD EPYC).", "Together these used 4.0 vCPU-hours."]}}